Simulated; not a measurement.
{"series": "Ordered monolayers: R = dodecyl; bare RuAl(110); 3.99 molecules per nm²", "what_changes": "the head", "about": "These values are gathered from the members' own records, and the series may have further members that aren't given here. A pair of members is compared in the methods that have both. The methods disagree on it if two put it in opposite orders, each by more than any stated margin, and it's otherwise too close to tell if one is within that margin. Signs are counted likewise. A percentage is null where the mean size is within the margin. Agreement between methods doesn't show that they're right.", "quantities": [{"quantity": "the energy of the equation, per molecule, in eV", "members": [{"member": "R–COOH → RCOO* + ½ H₂", "rev-vdW-DF2": -2.25, "r²SCAN+rVV10": -2.3, "optB88-vdW": -2.73, "BEEF-vdW": -1.89}, {"member": "R–C≡CH → RCC* + ½ H₂", "rev-vdW-DF2": -3.22, "r²SCAN+rVV10": -3.42, "optB88-vdW": -3.45, "BEEF-vdW": -2.56}, {"member": "R–NH₂ → RNH₂*", "rev-vdW-DF2": -1.98, "r²SCAN+rVV10": -2.1, "optB88-vdW": -2.37, "BEEF-vdW": -1.33}, {"member": "R–OH → RO* + ½ H₂", "rev-vdW-DF2": -2.03, "r²SCAN+rVV10": -2.07, "optB88-vdW": -2.47, "BEEF-vdW": -1.59}, {"member": "R–PO(OH)₂ → RPO₃* + H₂", "note": "This layer is overcrowded: in rev-vdW-DF2 that of 3.19 per nm², at -3.50 eV a molecule, is lower even per area.", "rev-vdW-DF2": -2.75, "r²SCAN+rVV10": -2.78, "optB88-vdW": -3.31, "BEEF-vdW": -2.14}, {"member": "R–PO(OH)₂ → RPO₃H* + ½ H₂", "rev-vdW-DF2": -2.81, "r²SCAN+rVV10": -2.79, "optB88-vdW": -3.39, "BEEF-vdW": -2.37}, {"member": "R–SH → RS* + ½ H₂", "rev-vdW-DF2": -3.14, "r²SCAN+rVV10": -3.27, "optB88-vdW": -3.45, "BEEF-vdW": -2.59}, {"member": "R–SO₃H → RSO₃* + ½ H₂", "rev-vdW-DF2": -2.56, "r²SCAN+rVV10": -2.68, "optB88-vdW": -3.08, "BEEF-vdW": -2.0}], "agreement": {"margin": 0.1, "r²SCAN+rVV10 against rev-vdW-DF2": {"on_each_member's_sign": {"agree": 8, "disagree": 0}, "on_each_pair's_order": {"agree": 24, "disagree": 0, "too_close_to_tell": 4}, "mean_difference": -0.0837, "mean_absolute_difference_as_percent_of_the_mean_size": 3.4, "mean_absolute_difference_in_changes_between_members_as_percent_of_their_mean_size": 14.6}, "optB88-vdW against rev-vdW-DF2": {"on_each_member's_sign": {"agree": 8, "disagree": 0}, "on_each_pair's_order": {"agree": 23, "disagree": 0, "too_close_to_tell": 5}, "mean_difference": -0.439, "mean_absolute_difference_as_percent_of_the_mean_size": 16.9, "mean_absolute_difference_in_changes_between_members_as_percent_of_their_mean_size": 25.7}, "BEEF-vdW against rev-vdW-DF2": {"on_each_member's_sign": {"agree": 8, "disagree": 0}, "on_each_pair's_order": {"agree": 25, "disagree": 0, "too_close_to_tell": 3}, "mean_difference": 0.534, "mean_absolute_difference_as_percent_of_the_mean_size": 20.6, "mean_absolute_difference_in_changes_between_members_as_percent_of_their_mean_size": 22.8}}}, {"quantity": "the change of work function, in eV"}]}